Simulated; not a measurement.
{"formula": "Li5InO4", "space_group": "P2/m", "property": "band gap", "method": {"name": "HSE06, without phonons or spin–orbit coupling, but for the values that name the coupling", "program": "dft", "known_error": "In our tests on crystals other than halides to which it gave 4 to 6 eV, HSE06 missed 14 measured band gaps by 0.4 eV on average, nearly always too narrow, and 28 edges of absorption by as much, either way."}, "notes": ["Coordinates of k are in the reciprocal axes of the conventional cell."], "values": {"band_gap_eV": 4.99, "gap_type": "indirect", "valence_top_at": "zone-boundary point k = (0, 0, 0.5)", "conduction_bottom_at": "Γ", "least_direct_gap_eV": 5.19, "least_direct_gap_at": "Γ", "band_gap_with_spin_orbit_eV": 4.99}, "structure": {"cell": {"a": 5.213, "b": 3.231, "c": 5.413, "beta": 92.04}, "sites": [["Li", "1a", 0, 0, 0], ["Li", "2m", 0.3833, 0, 0.6803], ["Li", "2n", 0.3507, 0.5, 0.1493], ["In", "1f", 0, 0.5, 0.5], ["O", "2m", 0.2362, 0, 0.3316], ["O", "2n", 0.26, 0.5, 0.8165]], "relaxed_in": "r²SCAN", "starting_structure": "a guess, made by putting other elements into another crystal's structure, and relaxing or resizing it with learned potentials"}, "ground_state": {"method": "r²SCAN", "program": "dft", "energy_above_hull_meV_per_atom": 4, "band_gap_eV": 4.02, "magnetic_order": "none"}, "notes_on_the_results": {"notes": ["Spin–orbit coupling doesn't change the gap in r²SCAN on this structure, and so is taken not to change HSE06's."]}, "run_times": {"this_property": ["HSE06 single point with band energies (10 atoms, 54 k-points, bands at 6 k-points): 13 s on 16 vCPUs (Intel Xeon).", "r²SCAN+SOC single point with band energies (10 atoms, 90 k-points, with a search for the band edges over many further k-points): 7 s on 16 vCPUs (Intel Xeon).", "Together these used 5.3 vCPU-minutes.", "Of these, the runs added for a study of the band edges with spin–orbit coupling (methods run: r²SCAN+SOC) used 1.9 vCPU-minutes.", "A calculation may also rest on runs that weren't added for it."]}}